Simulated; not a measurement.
{"reaction": "Ru(CH3)Cp(CO)2 + SiH4 → Ru(SiH3)Cp(CO)2 + CH4", "what": "Silylation in the gas: the SiH3 of SiH4 takes the place of CH3 on Ru, and that leaves with its H.", "abbreviations": {"Cp": "cyclopentadienyl, C5H5"}, "about": "One reaction of two uncharged molecules in the gas. The first is a precursor for atomic layer or chemical vapour deposition, a fragment of one or the product of its earlier exchanges, and the other a co-reactant, etchant, by-product or radical that it may meet. Such reactions run where doses overlap, and are only analogues of those on a surface. The reaction was listed by rule, so the same pair may react faster in another way, and its molecules may never have been made. Each is taken as a monomer, though some, such as BH3 and many of Al's, dimerise. Formulas show which atoms are joined, and no multiple bonds.", "method": {"program": "PySCF 2.15.1, in Gaussian basis sets with density fitting. Elements beyond Kr have scalar-relativistic core potentials, and lighter ones no relativity.", "search": "The learned potential OrbMol-v2 searched each molecule's shapes, conformers and spins. It sought the path from random guesses with the bonds half made, and by drawing the free molecules together, and followed each saddle down on both sides. Isomers of one complex are taken to interconvert freely.", "structures": "The lowest few forms of each molecule and the lowest path's saddles were relaxed in ωB97X-D3(BJ), in def2-TZVP with def2-SVP on C and H. So were that path's intermediates, and the reactants' complex and the deepest one where the potential binds them by over 34 kJ/mol, in one whole spin. That functional also gave the harmonic vibrations (by finite differences), the dipoles, the Mayer bond orders and the Hirshfeld charges, whose free atoms are spherical, spin-restricted Hartree–Fock ones.", "energies": "Single points on those structures in def2-TZVPD, with no counterpoise correction. ωB97M-V is the main method, and each molecule has the spin that is lowest in it. Open shells are unrestricted, and so is a singlet saddle, pair's complex or molecule with a partly filled d shell, where ωB97X-D3(BJ) finds that lower. Those states were tested for stability only in that functional, from which the others start. The d⁰ molecules of Cr, Ru and Os were tested too, unless a doubt says otherwise, but are taken as open shells only where all four functionals prefer that by 8 kJ/mol or more, since exact exchange favours it. Other singlet molecules are restricted and untested. r²SCAN has no exact exchange, and usually puts barriers too low. Spin–orbit coupling is left out, but for the levels of free O, OH and halogen atoms, which are from separate first-order PBE0 runs in our DFT code.", "thermal_terms": "Ideal gases at 1 bar, of rigid rotors with unscaled harmonic vibrations, each in one conformer. The entropy of modes under about 100 cm⁻¹ is damped by Grimme's formula. All the methods share these terms.", "rates": "Transition-state theory from the free reactants over each saddle, with Eckart's tunnelling. That is in series with their meeting, as hard spheres 5 Å across, and with the products' parting, by detailed balance with such a meeting (or for a single product, with its falling apart at kT/h). They're forward rates, in the limit of high pressure, with any complex in a steady state. An error of 10 kJ/mol changes one eightfold at 300 °C. The shared entropies' error can be tenfold too, and isn't in the spread."}, "known_errors": ["Against measurements on small molecules, ωB97M-V missed three of our five marks. Its reaction enthalpies are off by 7 kJ/mol on average (8%) in 27 cases with no transition metal, which passed, and by 20 (24%) in 14 with one, which missed. Its 16 rates of abstraction are off threefold on average, which passed. Its 12 other rates are off twentyfold, and their changes between like cases by 106%, which missed. The worst are its only two of transition metals: Ti(NMe2)4 with NH3 is ten million times too slow, for no known reason, and Fe(CO)4 with H2, which changes spin, 20,000 times too fast. Its 20 activation energies are off by 7 kJ/mol (42%), which missed. In that order CCSD(T), which lacks that Ti case, is off by 6%, 16%, elevenfold, eightfold and 21%. Four more cases have no calculated rate. Nearly all the rates are of silanes and germanes, and none is of Mo, W, Ru, Rh or Ir, nor of an exchange between centres, a silylation, an addition to an oxo or a transfer of O.", "In 47 random cases with a rate, most of them small, a separate search from other random starts gave one over ten times higher in 1 (2%), by 300,000 times, and over ten times lower in 2.", "DFT refines only the potential's lowest saddle for a stage, unless that fails. "], "molecules": {"Ru(CH3)Cp(CO)2": {"spin": "singlet", "reacting_bonds": ["Ru–C 2.12 Å, order 0.94"], "charges_e": ["Ru +0.33"], "dipole_D": 3.07, "symmetry_number": 1}, "SiH4": {"spin": "singlet", "reacting_bonds": ["H–Si 1.48 Å, order 0.96"], "dipole_D": 0.0, "symmetry_number": 12}, "Ru(SiH3)Cp(CO)2": {"spin": "singlet", "reacting_bonds": ["Ru–Si 2.36 Å, order 0.90"], "charges_e": ["Ru +0.25"], "dipole_D": 4.08, "symmetry_number": 1}, "CH4": {"spin": "singlet", "reacting_bonds": ["H–C 1.10 Å, order 1.00"], "dipole_D": 0.0, "symmetry_number": 12}}, "reaction_enthalpy_at_298_K_kJ_mol": {"ωB97M-V": -129.3, "PW6B95-D3(BJ)": -132.3, "PBE0-D3(BJ)": -135.3, "r²SCAN-D4": -128.3, "range": "7.0 kJ/mol, 5% of their mean size", "signs": "agree"}, "of_which_zero_point_kJ_mol": 6.2, "reaction_entropy_at_298_K_J_mol_K": -4.0, "ωB97M-V_reaction_free_energy_at_1_bar_kJ_mol": {"100 °C": -127.6, "200 °C": -126.9, "300 °C": -126.2, "400 °C": -125.4}, "paths": [{"whole_spin": "singlet", "tries": 160, "path": "The lowest found. A lower one may exist.", "stages": [{"imaginary_mode_cm-1": "205i", "enthalpy_over_the_free_reactants_at_298_K_kJ_mol": {"ωB97M-V": 154.4, "PW6B95-D3(BJ)": 149.3, "PBE0-D3(BJ)": 136.4, "r²SCAN-D4": 131.2, "range": "23.2 kJ/mol, 16% of their mean size", "signs": "agree"}, "of_which_zero_point_kJ_mol": 0.7, "entropy_at_298_K_J_mol_K": -137.9, "parting": ["Ru–C 2.17 Å, order 0.81", "H–Si 1.90 Å, order 0.27"], "forming": ["Ru–Si 2.40 Å, order 0.82", "H–C 1.84 Å, order 0.16"], "other_bonds_between_the_two": ["Ru–H 1.57 Å, order 0.57"], "charge_on_the_first_reactants_atoms_e": 0.05, "structure_Å": "Ru 0.00 0.00 0.00; C -0.25 2.00 -0.78; H -0.63 2.10 -1.81; H -0.89 2.61 -0.13; H 0.76 2.42 -0.76; C -0.86 -0.36 2.85; H -1.77 -0.91 3.10; C -0.81 0.78 1.97; H -1.67 1.41 1.74; C 0.57 1.19 1.91; H 0.95 2.14 1.53; C 1.32 0.26 2.68; H 2.40 0.28 2.80; C 0.43 -0.65 3.30; H 0.72 -1.50 3.92; C 0.51 -1.78 0.74; O 0.80 -2.84 1.03; C 0.94 -0.29 -1.59; O 1.51 -0.43 -2.58; Si -1.71 -1.35 -1.00; H -1.29 0.48 -0.76; H -2.26 -0.86 -2.29; H -2.84 -1.51 -0.06; H -1.17 -2.71 -1.29"}]}], "rates": {"°C": [100, 200, 300, 400], "log10_rate_constant_cm3_per_molecule_and_s": {"ωB97M-V": [-35.2, -30.5, -27.4, -25.1], "PW6B95-D3(BJ)": [-34.5, -29.9, -26.9, -24.7], "PBE0-D3(BJ)": [-32.7, -28.5, -25.7, -23.7], "r²SCAN-D4": [-32.0, -27.9, -25.2, -23.3], "range": [3.2, 2.6, 2.2, 1.8]}, "ωB97M-V_log10_chance_per_collision": [-25.9, -21.2, -18.1, -15.9], "ωB97M-V_limited_at_300_°C_by": "a saddle", "ωB97M-V_tunnelling_factor_at_the_highest_saddle": [1.0, 1.0, 1.0, 1.0]}, "doubts": ["Some of these results are doubtful; see the notes after them."], "notes_on_the_results": {"doubts": ["On the potential the singlet saddle's descent towards the reactants stops in a strained form, about 152 kJ/mol over them. The way between the two wasn't sought, so the barrier may be higher."]}, "run_times": ["search over shapes, conformers and spins, with the learned potential OrbMol-v2, 4 runs (5 to 19 atoms): 9 to 166 s each on 4 vCPUs (AMD EPYC, Intel Xeon).", "ωB97X-D3(BJ) relaxations and vibrations, and single points in four functionals, in PySCF, 2 runs (19 atoms): 2,860 to 5,293 s each on 8 vCPUs (AMD EPYC).", "ωB97X-D3(BJ) relaxations and vibrations, and single points in four functionals, in PySCF, 2 runs (5 atoms): 15 to 24 s each on 4 vCPUs (AMD EPYC).", "search for a reaction's path, with the learned potential OrbMol-v2, 2 runs (24 atoms): 1,063 to 1,599 s each on 16 vCPUs (AMD EPYC).", "ωB97X-D3(BJ) saddle search and vibrations, and single points in four functionals, in PySCF (24 atoms): 1,559 s on 16 vCPUs (AMD EPYC)."]}